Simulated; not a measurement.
{"formula": "Cs2NaVS4", "space_group": "P2_1/m", "property": "band gap", "method": {"name": "HSE06, without phonons or spin–orbit coupling, but for the values that name the coupling", "program": "dft", "known_error": "We have no test on such crystals, and in our tests on other compounds of early transition metals HSE06 was usually wider than the measured gap, mostly an edge of absorption, by 0.4 to 1.0 eV."}, "notes": ["HSE06's band edges were sought on its k-mesh, at points where the ground state's bands lie at or near their edges, and where its own levels pointed to a narrower gap. So a place that symmetry doesn't fix is usually taken from those bands, and is only rough.", "Coordinates of k are in the reciprocal axes of the conventional cell."], "structure": {"cell": {"a": 7.009, "b": 7.125, "c": 9.632, "beta": 90.25}, "sites": [["Cs", "2e", 0.1117, 0.25, 0.1669], ["Cs", "2e", 0.6964, 0.25, 0.5074], ["Na", "2e", 0.5971, 0.25, 0.9664], ["V", "2e", 0.2155, 0.25, 0.7428], ["S", "2e", 0.196, 0.25, 0.5222], ["S", "2e", 0.9325, 0.25, 0.8262], ["S", "4f", 0.3683, 0.0038, 0.811]], "relaxed_in": "r²SCAN+rVV10", "starting_structure": "a guess, made by putting other elements into another crystal's structure, and relaxing or resizing it with learned potentials"}, "values": {"band_gap_eV": 2.64, "gap_type": "indirect", "valence_top_at": "zone-boundary point k = (0.5, 0, −0.5)", "conduction_bottom_at": "zone-boundary point k = (0.5, 0.5, 0)", "least_direct_gap_eV": 2.7, "least_direct_gap_at": "near k = (0.38, 0, −0.34)", "band_gap_with_spin_orbit_eV": 2.64}, "ground_state": {"method": "r²SCAN+rVV10", "program": "dft", "energy_above_hull_meV_per_atom": 0, "band_gap_eV": 1.89, "magnetic_order": "none"}, "notes_on_the_results": {"notes": ["Spin–orbit coupling doesn't change the gap in r²SCAN on this structure, and so is taken not to change HSE06's."]}, "run_times": {"this_property": ["HSE06 single point with band energies (16 atoms, 24 k-points, bands at 7 k-points): 21 s on 32 vCPUs (Intel Xeon).", "r²SCAN single point (16 atoms, 24 k-points): 8 s on 4 vCPUs (AMD EPYC).", "r²SCAN single point (16 atoms, 96 k-points): 13 s on 16 vCPUs (Intel Xeon).", "r²SCAN single point with band energies, 2 runs (16 atoms, 24 k-points): 10 s (bands at 59 k-points) and 17 s (bands at 70 k-points) on 16 vCPUs (Intel Xeon).", "r²SCAN single point with band energies (16 atoms, 24 k-points, bands at 10 k-points): 9 s on 4 vCPUs (AMD EPYC).", "r²SCAN+SOC single point with band energies (16 atoms, 24 k-points, with a search for the band edges over many further k-points): 27 s on 16 vCPUs (Intel Xeon).", "Together these used 30 vCPU-minutes.", "Of these, the runs added for a study of the band edges with spin–orbit coupling (methods run: r²SCAN, r²SCAN+SOC) used 19 vCPU-minutes.", "A calculation may also rest on runs that weren't added for it."]}}